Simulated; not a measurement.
{"material": "Fm-3m Pt(111) on R-3 ZnSnF₆(01-12)", "family": "metals on semiconductors and insulators", "design": {"substrate": "ZnSnF6", "film": "Pt", "fit": 1}, "method": "One abrupt interface between two stoichiometric slabs in vacuum, at 0 K, with the film strained to the substrate. Indices are on the axes of each space group's standard setting. Each crystal was relaxed beforehand in r²SCAN+rVV10 in VASP. The learned potential PET-MAD ranked its faces and endings, and with D3 chose the arrangement, and but for magnetic metals and some other magnets set the film's thinning and inner displacements and each slab's far face, which DFT holds as they are. r²SCAN+rVV10 in our DFT code (PAW, 480 eV, dipole correction) relaxed up to 6 Å on each side of the interface, and the same atoms of each slab alone, for up to three pairs of endings. The values are those of the pair with the highest work of separation less the cost of its two cuts, which is the potential's less what the bare slabs gain in DFT. Band edges are those of the unstrained bulk crystals in HSE06, plus any spin–orbit shift from r²SCAN in VASP, lined up by the atoms' potentials in each slab's middle, and followed to the interface along any field there.", "check_against_measurements": {"summary": "The barriers were compared with published measurements on 249 pairs, whatever face was measured and with a pair's two barriers related by its measured gap, and were 0.45 eV off for electrons and 0.53 for holes (root mean square), with the largest misses on wide gaps. Their differences between two substrates under one metal beat predicting none, though for electrons only narrowly without the gaps of over 5 eV, but those between two metals on one substrate didn't: they were 0.44 eV off against 0.38, though 70% of those measured at 0.2 eV or more had the right sign. The works were compared with those of 62 pairs, mostly from liquid drops on ceramics or glass and then raised by 28% (the median by which the solid metals' calculated surface energies exceed their liquids' measured surface tensions), and were 0.76 J/m² too high on average, most of all on nitrides, SiC and diamond, and their differences were worse than predicting none (1.04 against 0.54 J/m²). The dipole is unchecked. Where two metals' barriers were calculated to differ by 0.65 eV or more, the measured difference was typically a third of that, so a ranking of metals is the calculation's, and may not hold in real contacts. The 25 electron barriers that were calculated at 0.6 eV or less, with 1.5 eV or more for holes, were 0.5 eV too low on average. About a fifth of the library was added after this comparison: most of its magnets, ordered alloys and semimetals, every crystal of over 24 atoms, and those with Pr, Nd or a noble gas. Eleven electron barriers with those metals, seven of them Cr's, were then 0.77 eV off, or 0.43 without Cr on BN, which was 2.2 eV too low. Three more were stopped unfinished.", "properties": {"electron barrier": {"bar": "missed, with an error in a change of substrate of 0.63 eV, against a bar of 0.40 and 1.31 for predicting no change", "least_change_taken_as_resolved": "0.65 eV"}, "hole barrier": {"bar": "missed, with an error in a change of substrate of 0.80 eV, against a bar of 0.40 and 1.71 for predicting no change", "least_change_taken_as_resolved": "0.8 eV"}}, "failed": {"a barrier's change between two metals on one substrate": "an error of 0.44 eV, against a bar of 0.40 and 0.38 for predicting no change", "work of separation": "an error in a change of 1.04 J/m², against a bar of 0.45 and 0.54 for predicting no change"}}, "known_limit": "Against measurements of liquid metals on crystals with a gap, this method's works of separation did worse than predicting no change. They are those of ideal, clean faces, and can be many times the measured ones, above all on diamond, SiC and nitrides. Our DFT code often warns that a k-mesh, which is shifted off Γ, lacks the crystal's symmetry. For 107 bulk crystals with that warning, the HSE06 gaps were within 0.1 eV of VASP's. Its effect on the slabs is untested.", "warnings": ["Nothing tests how far the two crystals would react in time, or whether this interface could be grown. Other faces, endings or oxygen contents can give very different values."], "caution": "Some of these results are doubtful; see the notes after them.", "substrate": {"formula": "ZnSnF6", "space_group": "R-3", "lattice_lengths_A": [5.0, 5.0, 13.991], "face": "(01-12)", "cells_in_the_ending": 1, "outer_planes_before_relaxing": "F, F₂ at 1.3 Å, ZnSn at 1.8 Å, F₂ at 2.4 Å (the cut goes through a plane of F₂, and leaves it partly filled, with F)", "on_the_relaxed_bare_face": "each element's outermost atom lies at a depth of 0.0 Å for F, 1.7 Å for Sn and 2.0 Å for Zn", "hse06_gap_eV": 6.33, "r2scan_rvv10_gap_without_spin_orbit_coupling_eV": 4.55, "spin_orbit_coupling_included": true, "bare_ionisation_energy_eV": 11.96, "bare_electron_affinity_eV": 5.64}, "film": {"formula": "Pt", "space_group": "Fm-3m", "lattice_lengths_A": [3.935, 3.935, 3.935], "face": "(111)", "cells_in_the_ending": 1, "outer_planes_before_relaxing": "Pt, Pt at 2.3 Å", "note": "The lattice lengths are the unstrained crystal's, and the bare levels the strained film's.", "bare_work_function_eV": 5.81}, "fit": "4 cells of Pt(111) on 1 of ZnSnF₆(01-12), with [1-21] along [2-1-10], in 27.4 Å² and 64 atoms; the film is strained by +3.7% and −1.5% in the plane and −1.4% along its normal", "values": {"electron_barrier_eV": 0.35, "hole_barrier_eV": 5.98, "work_of_separation_J_per_m2": 0.35, "shortest_distance_across_A": 2.45, "interface_dipole_eV": -0.17}, "standard_errors": {"electron_barrier_eV": 0.2, "hole_barrier_eV": 0.2, "interface_dipole_eV": 0.2}, "definitions": {"electron_barrier_eV": "The substrate's conduction edge less the Fermi level.", "hole_barrier_eV": "The Fermi level less the substrate's valence edge.", "work_of_separation_J_per_m2": "The energy to part the interface into two relaxed slabs, with the film still strained.", "shortest_distance_across_A": "The shortest distance between an atom of the substrate and one of the film.", "interface_dipole_eV": "How far joining raises the film's levels against the substrate's, from where a common vacuum level puts them.", "standard_errors": "Rough allowances for tied endings, a field in a slab, charge in r²SCAN's bands or a semimetal's gap on the k-mesh. They aren't statistical, and leave out the method's own error."}, "search": ["the learned potential PET-MAD, with D3's dispersion, relaxed 32 placings, and has a work of separation of 0.53 J/m² for this one", "ZnSnF₆ ends, before relaxing and in one cell of its face, in F, F₂ at 1.3 Å, ZnSn at 1.8 Å, F₂ at 2.4 Å (the cut goes through a plane of F₂, and leaves it partly filled, with F)"], "other_endings": [], "bonding": "shortest distance across 2.45 Å (Pt–F, the film's atom first); contacts within 1.17 times their covalent radii and 0.7 Å of both atoms' shortest: none", "structure": {"cell_A": [[5.0, 0.0, 0.0], [0.0, 5.485, 0.0], [0.0, 0.0, 44.8]], "symbols": "F F F Zn Sn F F F F F F Zn Sn F F F F F F Zn Sn F F F F F F Zn Sn F F F F F F Zn Sn F F F Pt Pt Pt Pt Pt Pt Pt Pt Pt Pt Pt Pt Pt Pt Pt Pt Pt Pt Pt Pt Pt Pt Pt Pt", "substrate_atoms": 40, "positions_from_the_learned_potential_A": [[3.21, 4.76, 6.51], [1.49, 2.9, 7.76], [0.85, 0.16, 7.82], [0.01, 1.8, 8.46], [2.48, 4.57, 8.26], [4.04, 3.46, 8.84], [3.37, 0.79, 8.85], [1.83, 4.37, 10.13], [0.79, 1.62, 10.27], [4.13, 5.19, 11.5], [3.41, 2.42, 11.51], [2.5, 4.13, 12.06], [5.0, 1.39, 12.06], [1.61, 0.37, 12.6], [0.87, 3.08, 12.61], [4.26, 1.16, 13.88], [3.24, 3.89, 13.92], [1.63, 1.98, 15.2], [0.89, 4.69, 15.2], [5.0, 0.93, 15.74], [2.5, 3.67, 15.74], [4.11, 2.65, 16.28], [3.37, 5.36, 16.29], [1.76, 3.44, 17.57], [0.74, 0.69, 17.6], [4.13, 4.26, 18.88], [3.39, 1.48, 18.88], [2.49, 3.2, 19.4], [0.0, 0.46, 19.39], [1.57, 4.89, 20.02], [0.9, 2.12, 20.03], [4.2, 0.24, 21.22], [3.25, 2.96, 21.34], [1.64, 0.99, 22.65], [0.96, 3.8, 22.67], [4.97, 5.47, 22.99], [2.55, 2.7, 23.15], [4.13, 1.61, 23.74], [3.52, 4.35, 23.78], [1.73, 2.5, 24.9], [3.02, 1.11, 38.29], [3.87, 5.22, 36.03], [2.22, 2.47, 33.82], [3.09, 1.11, 31.61], [3.99, 5.23, 29.4], [2.4, 5.25, 27.15], [3.02, 3.85, 38.29], [3.87, 2.47, 36.03], [2.22, 5.22, 33.82], [3.09, 3.85, 31.61], [3.96, 2.49, 29.37], [2.49, 2.51, 27.15], [0.52, 2.48, 38.29], [1.37, 1.1, 36.03], [4.72, 3.84, 33.82], [0.57, 2.48, 31.59], [1.48, 1.12, 29.4], [4.92, 1.13, 27.14], [0.52, 5.22, 38.29], [1.37, 3.85, 36.03], [4.72, 1.1, 33.82], [0.59, 5.22, 31.61], [1.48, 3.86, 29.4], [4.93, 3.9, 27.14]], "relaxed_positions_A": [[3.21, 4.76, 6.51], [1.49, 2.9, 7.76], [0.85, 0.16, 7.82], [0.01, 1.8, 8.46], [2.48, 4.57, 8.26], [4.04, 3.46, 8.84], [3.37, 0.79, 8.85], [1.83, 4.37, 10.13], [0.79, 1.62, 10.27], [4.13, 5.19, 11.5], [3.41, 2.42, 11.51], [2.5, 4.13, 12.06], [5.0, 1.39, 12.06], [1.61, 0.37, 12.6], [0.87, 3.08, 12.61], [4.26, 1.16, 13.88], [3.24, 3.89, 13.92], [1.63, 1.98, 15.2], [0.89, 4.69, 15.2], [5.0, 0.93, 15.74], [2.5, 3.67, 15.74], [4.11, 2.65, 16.28], [3.37, 5.36, 16.29], [1.76, 3.44, 17.57], [0.74, 0.69, 17.6], [4.13, 4.26, 18.88], [3.39, 1.48, 18.88], [2.5, 3.2, 19.44], [-0.0, 0.46, 19.41], [1.59, 4.92, 19.96], [0.88, 2.14, 19.97], [4.25, 0.23, 21.22], [3.24, 2.95, 21.31], [1.66, 1.02, 22.58], [0.99, 3.83, 22.6], [5.02, 5.48, 23.05], [2.56, 2.71, 23.16], [4.16, 1.64, 23.67], [3.53, 4.37, 23.72], [1.71, 2.49, 24.86], [3.01, 1.12, 38.29], [3.86, 5.23, 36.04], [2.21, 2.49, 33.83], [3.07, 1.12, 31.63], [3.96, 5.23, 29.42], [2.39, 5.24, 27.17], [3.01, 3.86, 38.29], [3.86, 2.49, 36.04], [2.21, 5.23, 33.83], [3.07, 3.86, 31.63], [3.96, 2.49, 29.41], [2.44, 2.49, 27.19], [0.51, 2.49, 38.29], [1.36, 1.12, 36.04], [4.71, 3.86, 33.83], [0.56, 2.49, 31.62], [1.46, 1.12, 29.43], [4.9, 1.11, 27.17], [0.51, 5.23, 38.29], [1.36, 3.86, 36.04], [4.71, 1.12, 33.83], [0.57, 5.23, 31.63], [1.46, 3.86, 29.43], [4.9, 3.87, 27.17]], "largest_force_eV_per_A": 0.024}, "notes_on_the_results": {"warnings": ["ZnSnF₆'s bare levels, and so the dipole, are those of its partly filled plane, and may be far from a real surface's. So may the line-up, where the crystals hardly bond.", "The Fermi level has reached r²SCAN's own conduction band, whose carriers hold it back, so the barriers are less sure. The edges are read just behind the relaxed atoms."]}, "run_times": ["structure search with the learned potential PET-MAD and D3 (64 atoms): 142 s on 16 vCPUs (AMD EPYC).", "r²SCAN+rVV10 potentials and edges of a bulk crystal in our DFT code (8 atoms): 4 s on 16 vCPUs (AMD EPYC).", "HSE06 band edges of a bulk crystal in our DFT code (8 atoms): 13 s on 16 vCPUs (AMD EPYC).", "r²SCAN+rVV10 relaxation of a slab in our DFT code, 3 runs (24 to 64 atoms): 43 to 185 s each on 16 vCPUs (AMD EPYC).", "r²SCAN+rVV10 single point of a slab in our DFT code, 3 runs (24 to 64 atoms): 34 to 111 s each on 16 vCPUs (AMD EPYC, Intel Xeon)."]}